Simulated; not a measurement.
{"formula": "Mg2Ir3Sn", "space_group": "R-3m", "property": "orbital make-up of the electronic states", "method": {"name": "r²SCAN, with Löwdin's projections of the states", "program": "our DFT code", "known_error": "In our tests on 61 crystals, our DFT code and VASP agreed within 0.05 eV on a centre and 1 point on a share nine times in ten, but another choice of orbitals often changes a share by 10 to 60% of itself, and typically moves a centre by 0.1 eV, or by 0.3 for an early metal's d and 0.7 for a metal's p."}, "notes": ["Our DFT code projects the states on free atoms' orbitals, made orthogonal by Löwdin's method, and our own script averages over energy, so counts and shares are approximate.", "A shell's centre is the mean energy of the middle 80% of its filled states, over all its element's atoms, and its marks are the means around their 10% and 90% points. Its count includes its share of the bonds, so a formally empty shell has one too.", "Energies are from the Fermi level, and states are counted down to −12 eV, or −17 for Sn 5s and Sn 5p. A shell may have gaps between its marks, so its centre is a mean and needn't be a level. Weight in a distant band can pull a mark far out, and the centre too.", "Densities of states are of both spins, and are converged to about 5%, except beside narrow peaks and in dips. Those at the Fermi level are averaged over about 0.1 eV, so beside a steep edge they take in its tail.", "The rest of the states lies in shells that aren't named, such as most elements' outer s, or in no orbital, as between the atoms. Most metals' empty p shells aren't projected on, so their neighbours' counts and shares take in part of that weight.", "These states are calculated without spin–orbit coupling, which would split Ir 5d and Sn 5p."], "caution": "The crystal's structure or ground state is in some doubt; see the notes after the results.", "structure": {"cell": {"a": 5.406, "c": 12.481}, "sites": [["Mg", "6c", 0, 0, 0.3799], ["Ir", "9d", 0.5, 0, 0.5], ["Sn", "3a", 0, 0, 0]], "relaxed_in": "r²SCAN", "starting_structure": "a guess, made by putting other elements into a known structure and scaling its cell"}, "values": {"filled_shells": {"Ir 5d": {"electrons_per_atom": 8.2, "centre_eV": -2.74, "lower_mark_eV": -5.1, "upper_mark_eV": -0.6}, "Sn 5s": {"electrons_per_atom": 1.4, "centre_eV": -8.72, "lower_mark_eV": -10.4, "upper_mark_eV": -2.7}, "Sn 5p": {"electrons_per_atom": 3.0, "centre_eV": -4.53, "lower_mark_eV": -6.7, "upper_mark_eV": -1.4}}, "states_at_the_fermi_level_per_eV_per_atom": 0.61, "mean_states_per_eV_per_atom_in_ranges_from_the_fermi_level": {"−1.5 to 0 eV": 0.83, "−0.3 to 0 eV": 0.65, "0 to 0.3 eV": 0.67, "0 to 1.5 eV": 0.43}, "shares_at_the_fermi_level_percent": {"Ir 5d": 69, "Sn 5p": 7, "Sn 5s": 2, "the rest": 22}, "states_at_the_fermi_level_per_eV_per_atom_of_its_element": {"Ir 5d": 0.85, "Sn 5s": 0.071, "Sn 5p": 0.25}}, "ground_state": {"method": "r²SCAN", "program": "our DFT code", "energy_above_hull_meV_per_atom": 235, "magnetic_order": "ferromagnetic"}, "notes_on_the_results": {"notes": ["Within 1.5 eV of the Fermi level the density of states, per eV and atom and averaged over about 0.1 eV, is highest (1.24) at −0.55 eV. It stays above half of that from −1.23 to −0.12 eV. Within 1.5 eV of the Fermi level it is lowest (0.25) at +1.20 eV.", "The remaining notes are on the crystal's structure and ground state.", "The crystal lies 235 meV per atom above another structure of this formula, one built by analogy with a form of Mg₂Rh₃Sn, in space group P-3m1.", "DFT often gives a metal weak moments that the real one lacks, so this one's may not be real."]}, "run_times": {"this_property": ["Our DFT code, r²SCAN single point with density of states (6 atoms, 8×8×8 k-mesh, 15×15×15 k-mesh for the density of states, spin-polarised): 34 s on 16 vCPUs (Intel Xeon)."]}}